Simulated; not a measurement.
{"property": "local vibrational modes of a defect", "host": "silicon", "formula": "Si", "defect": "C on a site of Si paired with Sb on a site of Si", "symbol": "C_Si–Sb_Si", "charge": "0", "space_group_of_the_host": "Fd-3m", "series": ["Local modes of C on a site of Si paired with another defect, in silicon", "Local modes of C_Si–Sb_Si in silicon, by charge", "Local modes of C_Si–Sb_Si(0) across hosts"], "method": "Every value is calculated by DFT, and not measured, in the plane-wave PAW program VASP 6.6.1, and is in the meta-GGA r²SCAN unless it's under another method's name. The cell has 216 sites, on the lattice of r²SCAN in our DFT code, with one mean-value k-point, a cutoff of 500 eV and the PAW files C_GW_new, Sb_GW and Si. Each run began with a rough one in PBEsol. The form and spin that it starts from were the lowest at this charge in HSE06, in a search of many sites, shapes and spins in our DFT code, on an earlier build, in which this charge is stable for some Fermi levels. That leaves out states whose carrier spreads into the host's bands. Such a search misses a lower form in about 4% of cases. r²SCAN relaxed that start, and moved the light atom (C#1) by ±0.02 Å along three axes. The other force constants began as the perfect supercell's in r²SCAN, with guessed springs for new bonds. Those that a local mode needs were then calculated, by further moves along it, until at least 95% of it lay along calculated moves. That analysis is by our own code. To compare methods, r²SCAN, the screened hybrid HSE06 and the GGAs PBEsol and RPBE were each set to relax the defect in a cell of 64 sites with one k-point, and to move it there along the highest of those modes, up to three (only the highest of a degenerate set), allowing for a small change in their shape. All keep that one lattice. Each method's own would change its values. There is no dispersion term, spin–orbit coupling, temperature or zero-point expansion of the lattice.", "lab_check": "For modes of heavier atoms, r²SCAN passed a check against 45 measured lines in semiconductors, with none in an oxide. It found no mode for one. Its harmonic values of the rest were 2.0% off on average and 9% at worst, and its changes between defects in one host were 8% off, with the right sign in 269 of the 270 that were over 3%. HSE06 was about 2% off, and PBEsol and RPBE 3 to 4% too low. Over both H and heavier atoms, 45 isotope shifts were 4.6% off. Most of the measured lines were read in abstracts, reviews and tables, and no mode in a gap of the host's bands was among them.", "known_error": "In four defects in silicon, a 2×2×2 k-mesh changed the local modes in this cell by at most 1.3%. But it changed the two of H beside Pt by 6% and 25%, and H beside Ag didn't converge on it, so a defect with a deep level and a soft bond can be much further off. Harder PAW files at 950 eV changed 115 defects' modes by 0.5% on average and 7% at most. Moving every atom changed three defects' by at most 0.2%. A mode near a band's edge can count as local in one cell and not in another, and one can be missed if it's weakly localised, above all in a gap, or if it lies mostly on a displaced neighbour. Under 1,000 cm⁻¹ HSE06's values, which come from its forces, are now and then rough. ", "definitions": "A local mode here lies outside the perfect crystal's phonon bands (over 1% above their top, or in a gap and 2.5% clear of them), and has at least 30% of its kinetic energy on the light atoms and their neighbours. The defect's other atoms may have modes of their own, which are given apart, and only where they were calculated and lie over 2% above the bands. The point group is that of the atoms within about 3 Å of the defect, to 0.05 Å. Modes that it makes degenerate are given as one, at their mean, since the cell's shape and its k-points can split them, and can lower the point group too. Wavenumbers are harmonic unless they're called anharmonic, and are for each element's commonest isotope. Whether a mode shows in infrared absorption or Raman scattering isn't calculated. A light atom's force constants and own wavenumbers are with every other atom held, along its three principal axes, and aren't lines of a spectrum. Its quartiles are those of the wavenumbers among which its kinetic energy along that axis is shared once all atoms move. Inside the host's bands these are rough, since they rest mostly on the perfect crystal's force constants, and are no sharp lines. A small v is a vacancy.", "notes": ["In the search this charge was stable over less than 0.15 eV of Fermi levels in HSE06, so it may not occur in equilibrium.", "PBEsol has no values, as by our test it relaxed to another structure, or put the unpaired electrons elsewhere."], "structure_in_r²SCAN": {"shape": "One C lies 0.45 Å from a 4-fold site of Si, with 3 Si at 1.94 Å. One Sb lies on a 4-fold site of Si, with 3 Si at 2.58 to 2.59 Å and 1 C at 2.60 Å. Those two atoms are 2.60 Å apart.", "point_group": "C3v", "atoms_Å": {"C#1": "0.000 0.000 0.000", "Si#2": "0.980 -0.990 -1.344", "Si#3": "0.981 1.343 0.990", "Si#4": "-1.357 -0.986 0.984", "Sb#5": "-1.523 1.485 -1.487"}, "largest_force_left_eV/Å": 0.007}, "electrons_in_r²SCAN": {"net_spin_μB": 1, "moments_in_the_atoms'_spheres_μB": {"C#1": 0.21, "Sb#5": 0.12}, "least_gap_within_one_spin_at_the_k_point_eV": 0.52, "energies_of_other_net_spins_above_it_unrelaxed_with_64_sites_and_one_k_point_eV": {"3 μB": 1.3}}, "top_of_the_host's_phonon_bands_in_r²SCAN": "519 cm⁻¹, from the force constants of a perfect cell of 216 sites.", "local_modes": [{"r²SCAN_wavenumber_cm⁻¹": 682, "degeneracy": 2, "split_in_this_cell_into_cm⁻¹": [688, 676], "lies": "31% above the host's phonon bands", "shares_of_its_kinetic_energy": {"C#1": 0.8, "Si#2": 0.07, "Si#3": 0.07, "Si#4": 0.06}, "isotopes_in_r²SCAN": [{"change": "¹³C in place of ¹²C at C#1", "wavenumber_cm⁻¹": 661, "shift_cm⁻¹": -21.3}], "by_method_with_64_sites_and_one_k_point_cm⁻¹": {"r²SCAN": 683, "HSE06": 693, "RPBE": 658}, "methods'_range_as_%_of_their_mean": 5.1}], "light_atoms_in_r²SCAN": [{"atom": "C#1", "neighbours_Å": {"Si#2": 1.935, "Si#3": 1.936, "Si#4": 1.944}, "principal_axes": [{"axis": "-0.01 0.70 0.71", "force_constant_eV/Å²": 17.4, "own_wavenumber_cm⁻¹": 628, "quartiles_cm⁻¹": [690, 690, 690]}, {"axis": "0.83 0.40 -0.39", "force_constant_eV/Å²": 16.8, "own_wavenumber_cm⁻¹": 617, "quartiles_cm⁻¹": [680, 680, 680]}, {"axis": "-0.56 0.59 -0.59", "force_constant_eV/Å²": 3.34, "own_wavenumber_cm⁻¹": 275, "quartiles_cm⁻¹": [220, 260, 320]}]}], "bonds_by_method_with_64_sites_and_one_k_point_Å": {"mean from C#1 to Si#2, Si#3 and Si#4": {"r²SCAN": 1.956, "HSE06": 1.956, "RPBE": 1.973}}, "host_crystal": {"primitive_cell_Å": ["0.0000 2.7221 -2.7221", "-2.7221 -2.7221 0.0000", "0.0000 2.7221 2.7221"], "supercell_matrices": {"216 sites": [[-3, -6, -3], [-3, 0, 3], [-3, 0, -3]], "64 sites": [[-2, -4, -2], [-2, 0, 2], [-2, 0, -2]]}}, "run_times": ["r²SCAN relaxation, force constants and local modes, in VASP, in the main cell (216 atoms): 5,093 s on 32 vCPUs (AMD EPYC).", "r²SCAN relaxation and displacements, in VASP, in the small cell (64 atoms): 672 s on 16 vCPUs (AMD EPYC).", "HSE06 relaxation and displacements, in VASP, in the small cell (64 atoms): 869 s on 32 vCPUs (AMD EPYC).", "PBEsol relaxation and displacements, in VASP, in the small cell (64 atoms): 180 s on 16 vCPUs (AMD EPYC).", "RPBE relaxation and displacements, in VASP, in the small cell (64 atoms): 339 s on 16 vCPUs (AMD EPYC).", "r²SCAN single point at another spin, in VASP, in the small cell (64 atoms): 100 s on 16 vCPUs (AMD EPYC)."]}